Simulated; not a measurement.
{"material": "P2/c Lu₂WO₆(100) on I4/mmm BaO₂(001)", "family": "junctions of semiconductors and insulators", "design": {"substrate": "BaO2", "film": "Lu2WO6", "fit": 1}, "method": "One abrupt interface between two stoichiometric slabs in vacuum, at 0 K, with the film strained to the substrate. Indices are on the axes of each space group's standard setting. Each crystal was relaxed beforehand in r²SCAN+rVV10 in VASP. The learned potential PET-MAD ranked its faces and endings, and with D3 chose the arrangement, and but for magnetic metals and some other magnets set the film's thinning and inner displacements and each slab's far face, which DFT holds as they are. r²SCAN+rVV10 in our DFT code (PAW, 480 eV, dipole correction) relaxed up to 6 Å on each side of the interface, and the same atoms of each slab alone, for up to three pairs of endings. The values are those of the pair with the highest work of separation less the cost of its two cuts, which is the potential's less what the bare slabs gain in DFT. Band edges are those of the unstrained bulk crystals in HSE06, plus any spin–orbit shift from r²SCAN in VASP, lined up by the atoms' potentials in each slab's middle, and followed to the interface along any field there.", "check_against_measurements": {"summary": "The valence offsets were compared with published measurements on 103 pairs, whatever face was measured, and the conduction offsets on 40, many of them derived from measured gaps. They were 0.91 and 0.93 eV off (root mean square). Half of the valence offsets were within 0.38 eV, but 19 missed by over 1 eV, and the worst by 3.9 eV. Sorted afterwards, those with a face that is said to be made neutral by a partly filled plane, or with a warning of a field, did no better than predicting no change, and those with a gap of over 6 eV were about 1.2 eV off. The work and the dipole are unchecked. About a fifth of the library was added after this comparison: most of its magnets, ordered alloys and semimetals, every crystal of over 24 atoms, and those with Pr, Nd or a noble gas.", "properties": {"valence offset": {"bar": "missed, with a mean error in a change of 0.92 eV, against a bar of 0.35 and 1.76 for predicting no change", "least_change_taken_as_resolved": "0.95 eV"}, "conduction offset": {"bar": "missed, with a mean error in a change of 0.70 eV, against a bar of 0.35 and 1.42 for predicting no change", "least_change_taken_as_resolved": "0.95 eV"}}}, "known_limit": "Where our DFT code holds a lanthanide's 4f shell in the core, it uses pslibrary's PAW files with an added f projector. That projector was set by agreement with VASP, so a repeat in VASP isn't wholly independent. Our DFT code often warns that a k-mesh, which is shifted off Γ, lacks the crystal's symmetry. For 107 bulk crystals with that warning, the HSE06 gaps were within 0.1 eV of VASP's. Its effect on the slabs is untested.", "warnings": ["The 4f electrons of Lu are held in the core, as for a trivalent atom, by pslibrary's PAW files with an added f projector that was set by agreement with VASP.", "Only those faces of Lu₂WO₆ that have small cells were tried, so it may have one of lower energy.", "Nothing tests how far the two crystals would react in time, or whether this interface could be grown. Other faces, endings or oxygen contents can give very different values."], "caution": "Some of these results are doubtful; see the notes after them.", "substrate": {"formula": "BaO2", "space_group": "I4/mmm", "lattice_lengths_A": [3.79, 3.79, 6.813], "face": "(001)", "cells_in_the_ending": 1, "outer_planes_before_relaxing": "O, Ba at 0.7 Å, O at 1.5 Å", "on_the_relaxed_bare_face": "each element's outermost atom lies at a depth of 0.0 Å for O and 0.8 Å for Ba", "hse06_gap_eV": 3.86, "r2scan_rvv10_gap_without_spin_orbit_coupling_eV": 2.68, "spin_orbit_coupling_included": true, "bare_ionisation_energy_eV": 5.54, "bare_electron_affinity_eV": 1.68}, "film": {"formula": "Lu2WO6", "space_group": "P2/c", "lattice_lengths_A": [7.454, 5.209, 11.105], "face": "(100)", "cells_in_the_ending": 1, "outer_planes_before_relaxing": "LuO₂, O₂ at 1.1 Å, W₂O₂ at 1.7 Å, Lu₂O₂ at 2.2 Å (the cut goes through a plane of Lu₂O₄, and leaves it partly filled, with LuO₂)", "on_the_relaxed_bare_face": "each element's outermost atom lies at a depth of 0.0 Å for O, 0.7 Å for Lu and 1.6 Å for W", "note": "The lattice lengths are the unstrained crystal's, and the bare levels the strained film's.", "hse06_gap_eV": 4.74, "r2scan_rvv10_gap_without_spin_orbit_coupling_eV": 3.73, "spin_orbit_coupling_included": true, "bare_ionisation_energy_eV": 7.75, "bare_electron_affinity_eV": 3.01}, "fit": "1 cell of Lu₂WO₆(100) on 4 of BaO₂(001), with [010] along [110], in 57.5 Å² and 180 atoms; the film is strained by +2.9% and −3.5% in the plane and +0.5% along its normal", "values": {"valence_offset_eV": -1.12, "conduction_offset_eV": -0.24, "work_of_separation_J_per_m2": 1.0, "shortest_distance_across_A": 2.16, "interface_dipole_eV": 1.09, "alignment": "staggered (type II), with the lower conduction edge in Lu₂WO₆ and the higher valence edge in BaO₂"}, "standard_errors": {}, "definitions": {"valence_offset_eV": "The film's valence edge less the substrate's.", "conduction_offset_eV": "The film's conduction edge less the substrate's.", "work_of_separation_J_per_m2": "The energy to part the interface into two relaxed slabs, with the film still strained.", "shortest_distance_across_A": "The shortest distance between an atom of the substrate and one of the film.", "interface_dipole_eV": "How far joining raises the film's levels against the substrate's, from where a common vacuum level puts them."}, "search": ["the learned potential PET-MAD, with D3's dispersion, relaxed 32 placings of 2 pairs of endings, and has a work of separation of 0.95 J/m² for this one", "BaO₂ ends, before relaxing and in one cell of its face, in O, Ba at 0.7 Å, O at 1.5 Å", "Lu₂WO₆ ends, before relaxing and in one cell of its face, in LuO₂, O₂ at 1.1 Å, W₂O₂ at 1.7 Å, Lu₂O₂ at 2.2 Å (the cut goes through a plane of Lu₂O₄, and leaves it partly filled, with LuO₂)"], "other_endings": ["in the same DFT with Lu₂WO₆ ending in another arrangement of the same planes, which ranks 0.23 J/m² behind: valence offset −1.20 eV, conduction offset −0.32 eV, dipole +0.90 eV and work of separation 0.83 J/m², with a bare ionisation energy of 7.65 eV for Lu₂WO₆ and Lu–O nearest across (its joined cell's furthest atom, of O, moved 1.36 Å; less sure, for a rearranged joined cell, a rearranged bare slab and the start of a reaction or of mixing)"], "bonding": "shortest distance across 2.16 Å (Lu–O, the film's atom first); contacts within 1.17 times their covalent radii and 0.7 Å of both atoms' shortest: Lu–O 3.5 per nm² at 2.16–2.27 Å, O–Ba 8.7 per nm² at 2.61–3.17 Å", "structure": {"cell_A": [[3.79, 3.79, 0.0], [-7.581, 7.581, 0.0], [0.0, 0.0, 56.0]], "symbols": "O Ba O O Ba O O Ba O O Ba O O Ba O O Ba O O Ba O O Ba O O Ba O O Ba O O Ba O O Ba O O Ba O O Ba O O Ba O O Ba O O Ba O O Ba O O Ba O O Ba O O Ba O O Ba O O Ba O O Ba O O O Lu O O O O W W O O Lu Lu O O O O Lu Lu O O O O Lu Lu O O W W O O O O O O Lu Lu O O O O O O W W O O Lu Lu O O O O Lu Lu O O O O Lu Lu O O W W O O O O O O Lu Lu O O O O O O W W O O Lu Lu O O O O Lu Lu O O O O Lu Lu O O W W O O O O Lu O O", "substrate_atoms": 72, "positions_from_the_learned_potential_A": [[-0.0, 7.57, 6.87], [-1.9, 5.67, 7.63], [-0.01, 7.57, 8.37], [-1.9, 5.69, 10.27], [-0.0, 7.57, 11.01], [-1.9, 5.69, 11.75], [-0.0, 7.58, 13.66], [-1.9, 5.69, 14.41], [-3.79, 3.79, 15.15], [-1.9, 5.69, 17.07], [-3.79, 3.79, 17.82], [-1.9, 5.69, 18.56], [-0.0, 7.58, 20.48], [-1.87, 5.72, 21.2], [-3.78, 3.85, 21.94], [-1.87, 6.04, 24.12], [-3.52, 3.84, 24.42], [-1.72, 5.97, 25.61], [-3.79, 7.57, 6.87], [-1.9, 9.46, 7.63], [-3.8, 7.57, 8.37], [-1.9, 9.48, 10.27], [-3.79, 7.57, 11.01], [-5.69, 5.69, 11.75], [-3.79, 7.58, 13.66], [-5.69, 5.69, 14.41], [-3.79, 7.58, 15.15], [-1.9, 9.48, 17.07], [-3.79, 7.58, 17.82], [-5.69, 5.69, 18.56], [-3.79, 7.58, 20.48], [-1.9, 9.48, 21.19], [-3.77, 7.55, 21.98], [-1.86, 9.4, 24.51], [-3.96, 7.7, 25.04], [-5.2, 5.24, 25.87], [-3.79, 11.36, 6.87], [-5.69, 9.46, 7.63], [-3.8, 11.36, 8.37], [1.89, 1.9, 10.27], [-3.79, 11.36, 11.01], [1.9, 1.9, 11.75], [3.79, 3.79, 13.66], [1.9, 1.9, 14.41], [0.0, 0.0, 15.15], [1.9, 1.9, 17.07], [0.0, 0.0, 17.82], [1.9, 1.9, 18.56], [3.79, 3.79, 20.48], [1.88, 1.88, 21.26], [-3.76, 11.31, 21.96], [-5.74, 9.41, 23.85], [3.68, 3.81, 24.64], [1.68, 1.91, 25.33], [-0.0, 3.78, 6.87], [1.89, 5.67, 7.63], [-0.01, 3.78, 8.37], [1.89, 5.69, 10.27], [-0.0, 3.78, 11.01], [-1.9, 1.9, 11.75], [-0.0, 3.79, 13.66], [-1.9, 1.9, 14.41], [0.0, 3.79, 15.15], [1.9, 5.69, 17.07], [0.0, 3.79, 17.82], [-1.9, 1.9, 18.56], [-0.0, 3.79, 20.48], [1.91, 5.65, 21.21], [-0.05, 3.83, 21.97], [1.92, 5.59, 23.77], [-0.02, 3.81, 24.83], [1.89, 5.66, 25.25], [-1.5, 8.65, 49.04], [-0.96, 1.9, 49.13], [-3.18, 4.82, 48.45], [-1.2, 4.26, 48.04], [-4.07, 8.78, 48.21], [-2.5, 6.53, 47.55], [1.23, 2.72, 47.44], [-0.6, 2.43, 47.54], [-2.49, 8.46, 47.52], [-0.2, 0.7, 46.77], [-4.15, 4.19, 46.77], [-5.66, 8.37, 46.7], [-0.52, 5.73, 46.57], [-5.74, 6.18, 46.59], [1.57, 5.91, 46.55], [-0.17, 3.86, 45.59], [-3.6, 7.95, 45.75], [-3.88, 5.77, 45.17], [1.99, 3.96, 45.37], [-1.72, 5.87, 44.82], [-5.72, 9.35, 44.82], [-3.59, 11.12, 44.22], [-3.47, 3.73, 44.18], [-3.76, 9.01, 43.76], [-1.3, 3.8, 43.78], [-1.58, 8.98, 43.71], [-1.32, 1.61, 43.72], [-1.21, 7.03, 43.24], [0.61, 1.27, 43.21], [0.78, 3.17, 43.1], [-3.14, 6.85, 43.12], [-0.46, 5.49, 42.57], [-5.39, 8.15, 42.54], [-3.18, 9.83, 41.72], [-2.12, 3.28, 41.7], [-4.72, 6.17, 41.61], [1.47, 4.79, 41.61], [-0.07, 1.15, 41.5], [-1.13, 7.68, 41.52], [-2.79, 5.47, 40.64], [2.15, 2.82, 40.67], [-4.03, 7.8, 40.12], [-0.1, 4.12, 40.09], [-2.03, 3.94, 39.97], [-3.86, 9.7, 40.0], [-1.67, 2.02, 39.51], [-1.91, 9.34, 39.53], [0.51, 1.97, 39.47], [-1.91, 7.14, 39.49], [-7.13, 7.43, 39.03], [0.19, 7.2, 39.05], [-1.58, 5.09, 38.4], [-5.04, 9.23, 38.4], [-5.17, 7.04, 37.99], [0.61, 5.23, 37.99], [-2.98, 7.18, 37.59], [0.48, 3.05, 37.57], [2.58, 4.86, 36.95], [-4.76, 5.07, 36.93], [2.51, 2.73, 36.51], [-2.66, 5.13, 36.49], [-2.89, 10.27, 36.46], [-2.65, 2.94, 36.44], [-2.53, 8.34, 36.0], [-0.7, 2.58, 35.97], [-0.54, 4.48, 35.86], [-4.46, 8.16, 35.88], [-1.77, 6.8, 35.34], [0.88, 1.88, 35.31], [3.09, 3.56, 34.48], [-3.43, 4.59, 34.46], [-6.03, 7.48, 34.37], [0.16, 6.11, 34.37], [-1.38, 2.46, 34.26], [-2.44, 9.0, 34.28], [-4.1, 6.78, 33.4], [0.83, 4.13, 33.43], [-5.3, 9.1, 32.91], [-1.42, 5.37, 32.85], [-3.35, 5.25, 32.76], [2.39, 3.4, 32.78], [-3.02, 3.28, 32.29], [-3.23, 10.66, 32.26], [-0.82, 3.25, 32.22], [-3.24, 8.48, 32.19], [-0.97, 1.13, 31.76], [-1.08, 8.59, 31.76], [-2.83, 6.44, 31.19], [1.15, 2.88, 31.19], [-6.59, 8.3, 30.6], [-0.68, 6.51, 30.78], [-4.39, 8.41, 30.34], [-0.93, 4.32, 30.28], [1.26, 6.09, 29.5], [-6.19, 6.25, 29.48], [1.06, 3.92, 29.31], [-4.07, 6.42, 29.45], [3.19, 3.89, 29.25], [-4.17, 4.23, 29.17], [-4.04, 9.7, 28.57], [-2.1, 3.83, 28.53], [-2.11, 5.72, 28.54], [1.68, 1.92, 28.62], [-3.52, 7.88, 27.9], [-0.49, 3.61, 27.75], [-1.45, 7.41, 27.37], [-3.04, 3.48, 27.03], [-3.73, 10.24, 26.94]], "relaxed_positions_A": [[-0.0, 7.57, 6.87], [-1.9, 5.67, 7.63], [-0.01, 7.57, 8.37], [-1.9, 5.69, 10.27], [-0.0, 7.57, 11.01], [-1.9, 5.69, 11.75], [0.0, 7.58, 13.66], [-1.9, 5.69, 14.41], [-3.79, 3.79, 15.15], [-1.9, 5.69, 17.07], [-3.79, 3.79, 17.82], [-1.9, 5.69, 18.56], [0.0, 7.58, 20.48], [-1.87, 5.72, 21.21], [-3.77, 3.85, 21.94], [-1.86, 6.06, 24.17], [-3.51, 3.85, 24.43], [-1.73, 5.97, 25.65], [-3.79, 7.57, 6.87], [-1.9, 9.46, 7.63], [-3.8, 7.57, 8.37], [-1.9, 9.48, 10.27], [-3.79, 7.57, 11.01], [-5.69, 5.69, 11.75], [-3.79, 7.58, 13.66], [-5.69, 5.69, 14.41], [-3.79, 7.58, 15.15], [-1.9, 9.48, 17.07], [-3.79, 7.58, 17.82], [-5.69, 5.69, 18.56], [-3.79, 7.58, 20.48], [-1.9, 9.48, 21.19], [-3.77, 7.55, 21.97], [-1.85, 9.42, 24.53], [-3.94, 7.72, 25.07], [-5.24, 5.17, 25.88], [-3.79, 11.36, 6.87], [-5.69, 9.46, 7.63], [-3.8, 11.36, 8.37], [1.89, 1.9, 10.27], [-3.79, 11.36, 11.01], [1.9, 1.9, 11.75], [3.79, 3.79, 13.66], [1.9, 1.9, 14.41], [0.0, 0.0, 15.15], [1.9, 1.9, 17.07], [0.0, 0.0, 17.82], [1.9, 1.9, 18.56], [3.79, 3.79, 20.48], [1.88, 1.9, 21.27], [-3.75, 11.3, 21.95], [-5.73, 9.41, 23.85], [3.69, 3.82, 24.6], [1.69, 1.91, 25.32], [-0.0, 3.78, 6.87], [1.89, 5.67, 7.63], [-0.01, 3.78, 8.37], [1.89, 5.69, 10.27], [-0.0, 3.78, 11.01], [-1.9, 1.9, 11.75], [0.0, 3.79, 13.66], [-1.9, 1.9, 14.41], [0.0, 3.79, 15.15], [1.9, 5.69, 17.07], [0.0, 3.79, 17.82], [-1.9, 1.9, 18.56], [0.0, 3.79, 20.48], [1.91, 5.66, 21.21], [-0.06, 3.82, 21.96], [1.9, 5.59, 23.78], [-0.01, 3.82, 24.88], [1.9, 5.66, 25.26], [-1.52, 8.64, 48.99], [-0.98, 1.89, 49.08], [-3.2, 4.8, 48.4], [-1.22, 4.25, 47.99], [-4.09, 8.77, 48.16], [-2.52, 6.52, 47.5], [1.21, 2.71, 47.39], [-0.62, 2.42, 47.49], [-2.51, 8.45, 47.47], [-0.22, 0.68, 46.72], [-4.16, 4.18, 46.72], [-5.68, 8.36, 46.65], [-0.54, 5.72, 46.52], [-5.76, 6.16, 46.54], [1.55, 5.9, 46.5], [-0.19, 3.85, 45.54], [-3.62, 7.94, 45.7], [-3.9, 5.76, 45.12], [1.97, 3.95, 45.32], [-1.74, 5.86, 44.77], [-5.73, 9.33, 44.77], [-3.61, 11.1, 44.17], [-3.49, 3.72, 44.13], [-3.78, 9.0, 43.71], [-1.32, 3.79, 43.73], [-1.59, 8.97, 43.66], [-1.34, 1.6, 43.67], [-1.23, 7.02, 43.19], [0.6, 1.25, 43.16], [0.76, 3.16, 43.05], [-3.16, 6.83, 43.07], [-0.48, 5.48, 42.52], [-5.41, 8.14, 42.5], [-3.2, 9.81, 41.67], [-2.14, 3.27, 41.65], [-4.74, 6.16, 41.56], [1.45, 4.78, 41.56], [-0.09, 1.13, 41.45], [-1.14, 7.67, 41.47], [-2.81, 5.46, 40.59], [2.13, 2.8, 40.62], [-4.05, 7.79, 40.07], [-0.12, 4.11, 40.04], [-2.05, 3.92, 39.92], [-3.88, 9.69, 39.95], [-1.68, 2.01, 39.46], [-1.93, 9.32, 39.48], [0.49, 1.96, 39.42], [-1.92, 7.13, 39.44], [-7.15, 7.41, 38.99], [0.18, 7.19, 39.0], [-1.59, 5.08, 38.35], [-5.05, 9.22, 38.36], [-5.19, 7.03, 37.94], [0.59, 5.22, 37.94], [-3.0, 7.17, 37.54], [0.46, 3.04, 37.52], [2.56, 4.84, 36.9], [-4.77, 5.06, 36.88], [2.49, 2.72, 36.46], [-2.67, 5.12, 36.44], [-2.91, 10.25, 36.41], [-2.66, 2.93, 36.39], [-2.54, 8.33, 35.95], [-0.71, 2.57, 35.92], [-0.55, 4.47, 35.81], [-4.47, 8.14, 35.83], [-1.79, 6.79, 35.29], [0.86, 1.87, 35.26], [3.07, 3.54, 34.43], [-3.45, 4.58, 34.41], [-6.05, 7.47, 34.32], [0.14, 6.09, 34.32], [-1.4, 2.44, 34.21], [-2.46, 8.98, 34.23], [-4.12, 6.77, 33.35], [0.82, 4.12, 33.38], [-5.3, 9.07, 32.88], [-1.43, 5.35, 32.82], [-3.36, 5.23, 32.71], [2.38, 3.39, 32.73], [-3.03, 3.26, 32.24], [-3.25, 10.63, 32.23], [-0.84, 3.24, 32.2], [-3.26, 8.46, 32.17], [-0.97, 1.13, 31.74], [-1.11, 8.55, 31.73], [-2.84, 6.43, 31.16], [1.12, 2.86, 31.18], [-6.59, 8.28, 30.58], [-0.7, 6.5, 30.74], [-4.4, 8.4, 30.32], [-0.94, 4.3, 30.27], [1.22, 6.07, 29.46], [-6.17, 6.29, 29.45], [1.05, 3.9, 29.33], [-4.06, 6.44, 29.42], [3.17, 3.88, 29.28], [-4.15, 4.25, 29.17], [-4.05, 9.7, 28.57], [-2.1, 3.84, 28.53], [-2.09, 5.75, 28.55], [1.67, 1.93, 28.61], [-3.48, 7.89, 27.91], [-0.49, 3.62, 27.76], [-1.43, 7.42, 27.37], [-3.03, 3.52, 27.02], [-3.74, 10.27, 26.95]], "largest_force_eV_per_A": 0.015}, "notes_on_the_results": {"warnings": ["Lu₂WO₆'s bare levels, and so the dipole, are those of its partly filled plane, and may be far from a real surface's. So may the line-up, where the crystals hardly bond."]}, "run_times": ["structure search with the learned potential PET-MAD and D3 (180 atoms): 692 s on 16 vCPUs (AMD EPYC).", "r²SCAN+rVV10 potentials and edges of a bulk crystal in our DFT code (3 atoms): 4 s on 16 vCPUs (Intel Xeon).", "HSE06 band edges of a bulk crystal in our DFT code (3 atoms): 8 s on 16 vCPUs (AMD EPYC).", "r²SCAN+rVV10 potentials and edges of a bulk crystal in our DFT code (36 atoms): 31 s on 16 vCPUs (AMD EPYC).", "HSE06 band edges of a bulk crystal in our DFT code (36 atoms): 98 s on 60 vCPUs (AMD EPYC).", "r²SCAN+rVV10 relaxation of a slab in our DFT code, 4 runs (108 to 180 atoms): 350 to 3,604 s each on 16 vCPUs (AMD EPYC, Intel Xeon).", "r²SCAN+rVV10 single point of a slab in our DFT code, 4 runs (108 to 180 atoms): 136 to 1,070 s each on 16 vCPUs (Intel Xeon).", "r²SCAN+rVV10 relaxation of a slab in our DFT code (72 atoms): 35 s on 16 vCPUs (AMD EPYC).", "r²SCAN+rVV10 single point of a slab in our DFT code (72 atoms): 19 s on 16 vCPUs (AMD EPYC)."]}